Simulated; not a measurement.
{"formula": "Ag2ScTe3", "space_group": "C2/m", "property": "orbital make-up of the electronic states", "method": {"name": "r²SCAN+rVV10, with Löwdin's projections of the states", "program": "our DFT code", "known_error": "In our tests on 61 crystals, our DFT code and VASP agreed within 0.05 eV on a centre and 1 point on a share nine times in ten, but another choice of orbitals often changes a share by 10 to 60% of itself, and typically moves a centre by 0.1 eV, or by 0.3 for an early metal's d and 0.7 for a metal's p."}, "notes": ["Our DFT code projects the states on free atoms' orbitals, made orthogonal by Löwdin's method, and our own script averages over energy, so counts and shares are approximate.", "A shell's centre is the mean energy of the middle 80% of its filled states, over all its element's atoms, and its marks are the means around their 10% and 90% points. Its count includes its share of the bonds, so a formally empty shell has one too.", "Energies are from the Fermi level, and states are counted down to −12 eV, or −17 for Sc 3d, Te 5s and Te 5p. A shell may have gaps between its marks, so its centre is a mean and needn't be a level. Weight in a distant band can pull a mark far out, and the centre too.", "Densities of states are of both spins, and are converged to about 5%, except beside narrow peaks and in dips. Those at the Fermi level are averaged over about 0.1 eV, so beside a steep edge they take in its tail.", "The rest of the states lies in shells that aren't named, such as most elements' outer s, or in no orbital, as between the atoms. Most metals' empty p shells aren't projected on, so their neighbours' counts and shares take in part of that weight.", "The d shell of Sc is wide enough to take in part of the neighbours' states, so its weight in the filled states and at the Fermi level can be too high.", "These states are calculated without spin–orbit coupling, which would split Te 5p."], "values": {"filled_shells": {"Ag 4d": {"electrons_per_atom": 9.8, "centre_eV": -4.31, "lower_mark_eV": -5.1, "upper_mark_eV": -2.7}, "Sc 3d": {"electrons_per_atom": 1.8, "centre_eV": -1.9, "lower_mark_eV": null, "upper_mark_eV": -0.5}, "Te 5s": {"electrons_per_atom": 1.8, "centre_eV": -10.9, "lower_mark_eV": -11.5, "upper_mark_eV": -7.6}, "Te 5p": {"electrons_per_atom": 4.6, "centre_eV": -2.27, "lower_mark_eV": -4.8, "upper_mark_eV": -0.5}}, "states_at_the_fermi_level_per_eV_per_atom": 0.4, "mean_states_per_eV_per_atom_in_ranges_from_the_fermi_level": {"−1.5 to 0 eV": 0.83, "−0.3 to 0 eV": 0.46, "0 to 0.3 eV": 0.35, "0 to 1.5 eV": 0.11}, "shares_at_the_fermi_level_percent": {"Te 5p": 75, "Ag 4d": 11, "Sc 3d": 10, "Te 5s": 1, "the rest": 4}, "states_at_the_fermi_level_per_eV_per_atom_of_its_element": {"Ag 4d": 0.13, "Sc 3d": 0.23, "Te 5s": 0.007, "Te 5p": 0.59}}, "structure": {"cell": {"a": 21.34, "b": 4.077, "c": 7.571, "beta": 92.98}, "sites": [["Ag", "4i", 0.0381, 0, 0.1602], ["Ag", "4i", 0.2942, 0, 0.5519], ["Sc", "4i", 0.3484, 0, 0.9426], ["Te", "4i", 0.0942, 0, 0.835], ["Te", "4i", 0.2448, 0, 0.2031], ["Te", "4i", 0.4209, 0, 0.6212]], "relaxed_in": "r²SCAN+rVV10", "starting_structure": "a guess, made by putting other elements into a known structure and scaling its cell"}, "ground_state": {"method": "r²SCAN+rVV10", "program": "our DFT code", "energy_above_hull_meV_per_atom": 54, "magnetic_order": "none"}, "notes_on_the_results": {"notes": ["Part of Sc 3d lies far down, among the s bands, which pull its lower mark down to −6.8 eV, so that isn't given as a value.", "Within 1.5 eV of the Fermi level the density of states, per eV and atom and averaged over about 0.1 eV, is highest (1.07) at −0.85 eV. Unaveraged, it is under 0.002, as in a gap or a very light band, from about +0.83 to +1.48 eV."]}, "run_times": {"this_property": ["Our DFT code, r²SCAN+rVV10 single point with density of states (12 atoms, 405 k-points, 2,304-point k-mesh for the density of states): 3.3 min on 16 vCPUs (Intel Xeon)."]}}